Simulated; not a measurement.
{"title": "Ordered monolayers of R–COOH (R = octadecyl) on bare β-Mo₂N(001)", "method": "Plane-wave PAW DFT in VASP 6.6.1, at 0 K with no vibrations. rev-vdW-DF2 relaxed the structures, and r²SCAN+rVV10, optB88-vdW and BEEF-vdW are single points on those. The three vdW-DFs use VASP's recommended PAW datasets at 500 eV, and r²SCAN+rVV10 harder ones at 600 eV. The single points have real-space projectors, a dipole correction and on a metal a finer mesh of k-points than the relaxations. Smearing is Gaussian, of 0.15 eV on a metal and otherwise 0.03, and energies are extrapolated to none. At each density, rigid molecules with extended chains were packed from random starts, the learned potential PET-MAD-S with D3 relaxed and varied the best of those, and DFT relaxed the lowest few. The free molecule is the lowest of up to four conformers, with its chain extended. A second search on the potential began from the lowest arrangements of the heads and their protons that it had found with ethyl tails.", "known_errors": "This kind of calculation missed our marks against measured monolayers, each of which was compared at its measured density, or else at the one with the lowest energy per molecule. For 33 layers the change of work function was off by 0.5 to 0.6 eV (69 to 87%, by the functional), mostly too negative, which is about as poor as guessing one value. Only 8 of those were measured from a clean face, and there rev-vdW-DF2 was off by 0.4 eV (56%). The tilts of 22 were off by 23° (109%), mostly too large. The thicknesses of 13 were off by 18%, and the densities of 18 by 19%, both mostly too small. The energies are unchecked. A second, harder search of 55 random layers found a packing over 0.1 eV lower for 3 of them, by up to 0.3 eV (16%). It moved their changes of work function, which depend strongly on the packing, by about 0.14 eV (12%) on average, and by up to 1.6 eV. Finer k-points moved 16 layers' energies by at most 0.02 eV (0.3% on average). The layer is a perfect crystal with at most three molecules in its cell, on a flat face. So small a cell can space the heads unevenly, which overstates a layer's crowding. A real layer has disordered chains, domains and pinholes, and may rebuild the face, as thiolates do on Cu, Ag and Au by binding adatoms. The search started from the stated form of the head, with acidic protons free to move, so another form may be lower. No barrier to forming the layer, or to its falling apart, was calculated. The energies leave out the entropy that a gas loses on binding, and any solvent, so they don't by themselves say which density forms. ", "face": {"name": "bare β-Mo₂N(001)", "made": "The slab was cut from the bulk crystal, with 4 atomic layers. The lowest 2 are held at the bulk's places. The best arrangements from annealing with the learned potential PET-MAD-S were at most 0.01 eV lower in DFT. It keeps the lattice constants of r²SCAN+rVV10, and was relaxed again in each layer's own cell.", "caveat": "In r²SCAN+rVV10 this slab is slightly lower with weak magnetic moments, which may be an artefact of the functional. The values here are with no spin.", "known_error": "The values are for the face as it was prepared, unless a doubt says otherwise. "}, "molecule": {"formula": "C₁₉H₃₈O₂", "smiles": "OC(=O)CCCCCCCCCCCCCCCCCC", "R": "octadecyl"}, "equation": "R–COOH → RCOO* + ½ H₂", "notation": "* marks what is on the face, and a negative energy is downhill from the clean face and the gas. A tilt is from the face's normal, and the thickness runs from the clean face's highest atom to each molecule's highest, both other than H, and is averaged over the cell's molecules. The change of work function is that of the vacuum level over the face, against that under the slab.", "layers": [{"molecules_per_nm²": 5.54, "area_per_molecule_Å²": 18.0, "molecules_in_the_cell": 1, "k_points": "10×10", "energy_of_the_equation_per_molecule_eV": {"rev-vdW-DF2": -3.8, "r²SCAN+rVV10": -4.05, "optB88-vdW": -4.56}, "energy_per_area_in_rev-vdW-DF2_eV_per_nm²": -21.1, "work_function_of_the_clean_slab_eV": {"rev-vdW-DF2": 4.13, "r²SCAN+rVV10": 3.81, "optB88-vdW": 4.15, "BEEF-vdW": 4.06}, "tilt_of_each_tail_degrees": [22], "thickness_Å": 23.8, "gauche_bonds_within_the_cell's_tails": 0, "each_molecule's_bonds_to_the_face_Å": ["O–Mo 2.10, O–Mo 2.11"], "packings_relaxed_with_the_potential": 199, "DFT's_other_packings_above_it_eV_per_molecule": [0.01, 0.02]}, {"molecules_per_nm²": 3.69, "area_per_molecule_Å²": 27.1, "molecules_in_the_cell": 2, "k_points": "5×7", "energy_of_the_equation_per_molecule_eV": {"rev-vdW-DF2": -3.78, "r²SCAN+rVV10": -3.96, "optB88-vdW": -4.47}, "energy_per_area_in_rev-vdW-DF2_eV_per_nm²": -13.9, "work_function_of_the_clean_slab_eV": {"rev-vdW-DF2": 4.13, "r²SCAN+rVV10": 3.8, "optB88-vdW": 4.15, "BEEF-vdW": 4.06}, "tilt_of_each_tail_degrees": [48, 47], "thickness_Å": 18.0, "gauche_bonds_within_the_cell's_tails": 0, "each_molecule's_bonds_to_the_face_Å": ["O–Mo 2.08, O–Mo 2.15", "O–Mo 2.10, O–Mo 2.13"], "packings_relaxed_with_the_potential": 236, "DFT's_other_packings_above_it_eV_per_molecule": [0.08, 0.1]}], "between_the_densities": {"molecules_per_nm²_with_the_lowest_energy_per_molecule": {"rev-vdW-DF2": 5.54, "r²SCAN+rVV10": 5.54, "optB88-vdW": 5.54, "BEEF-vdW": 3.69}, "one_density_is_within_0.05_eV_of_the_lowest_in_every_method": false, "energy_of_each_added_molecule_eV": {"from 3.69 to 5.54 per nm²": {"rev-vdW-DF2": -3.9, "r²SCAN+rVV10": -4.2, "optB88-vdW": -4.8}}, "note": "An added molecule's energy is a small difference between two layers, which magnifies their errors several times."}, "structure_of_one_layer": {"molecules_per_nm²": 5.54, "cell_Å": [[3.004, -3.004, 0.0], [3.004, 3.004, 0.0], [0.0, 0.0, 54.0]], "atoms_Å": ["Mo 3.00 0.00 1.00 held", "N 1.50 -1.50 1.11 held", "Mo 0.00 0.00 1.22 held", "Mo 1.50 1.50 2.97 held", "N 3.00 0.00 3.09 held", "Mo 1.50 -1.50 3.20 held", "Mo 3.01 -2.99 5.14", "N 1.51 1.50 5.04", "Mo 3.00 0.01 5.32", "Mo 1.48 -1.56 7.01", "N 0.08 0.02 7.23", "Mo 1.48 1.60 7.12", "O 4.44 1.21 9.10", "C 4.62 0.10 9.72", "O 4.45 -1.06 9.21", "C 5.20 0.23 11.10", "C 4.98 -0.89 12.11", "C 5.80 -0.63 13.38", "C 5.61 -1.66 14.49", "C 6.45 -1.35 15.73", "C 6.27 -2.35 16.88", "C 7.13 -2.03 18.10", "C 6.94 -3.02 19.26", "C 7.80 -2.70 20.48", "C 7.61 -3.68 21.64", "C 8.48 -3.36 22.86", "C 8.29 -4.34 24.01", "C 9.16 -4.03 25.23", "C 8.96 -5.01 26.39", "C 9.83 -4.70 27.61", "C 9.64 -5.66 28.77", "C 10.52 -5.34 29.99", "C 10.34 -6.30 31.16", "H 4.88 1.20 11.51", "H 6.29 0.33 10.89", "H 5.27 -1.86 11.66", "H 3.91 -0.97 12.37", "H 5.54 0.37 13.78", "H 6.87 -0.58 13.11", "H 4.54 -1.71 14.78", "H 5.87 -2.67 14.11", "H 6.20 -0.34 16.10", "H 7.52 -1.32 15.45", "H 6.51 -3.37 16.52", "H 5.21 -2.38 17.17", "H 8.19 -2.01 17.81", "H 6.89 -1.01 18.46", "H 5.88 -3.04 19.55", "H 7.17 -4.04 18.90", "H 8.87 -2.69 20.18", "H 7.57 -1.67 20.83", "H 7.84 -4.71 21.29", "H 6.55 -3.69 21.94", "H 9.54 -3.35 22.56", "H 8.25 -2.34 23.21", "H 8.51 -5.37 23.66", "H 7.22 -4.35 24.32", "H 10.22 -4.03 24.93", "H 8.94 -3.00 25.58", "H 9.18 -6.04 26.04", "H 7.90 -5.01 26.70", "H 10.90 -4.70 27.31", "H 9.62 -3.67 27.95", "H 8.58 -5.66 29.08", "H 9.86 -6.70 28.43", "H 11.58 -5.34 29.67", "H 10.30 -4.31 30.32", "H 11.01 -6.04 31.99", "H 10.56 -7.34 30.86", "H 9.30 -6.28 31.54"]}, "run_times": ["rev-vdW-DF2 relaxation of a molecule in VASP, with the learned potential PET-MAD-S choosing the steps, 2 runs (59 atoms): 527 to 528 s each on 32 vCPUs (AMD EPYC).", "single points of a molecule in VASP, in rev-vdW-DF2, optB88-vdW, BEEF-vdW (59 atoms): 360 s on 32 vCPUs (Intel Xeon).", "single points of a molecule in VASP, in r²SCAN+rVV10 (59 atoms): 431 s on 32 vCPUs (AMD EPYC).", "rev-vdW-DF2 relaxation of a molecule in VASP, with the learned potential PET-MAD-S choosing the steps (2 atoms): 160 s on 8 vCPUs (AMD EPYC).", "single points of a molecule in VASP, in rev-vdW-DF2, optB88-vdW, BEEF-vdW (2 atoms): 206 s on 8 vCPUs (AMD EPYC).", "single points of a molecule in VASP, in r²SCAN+rVV10 (2 atoms): 183 s on 8 vCPUs (AMD EPYC).", "search over packings with the learned potential PET-MAD-S and D3, 6 runs (22 to 70 atoms): 130 to 514 s each on 16 vCPUs (AMD EPYC).", "rev-vdW-DF2 relaxation in VASP, with the learned potential PET-MAD-S choosing the steps, 6 runs (70 to 152 atoms): 1,228 to 10,786 s each on 32 vCPUs (AMD EPYC, Intel Xeon).", "rev-vdW-DF2 relaxation in VASP, with the learned potential PET-MAD-S choosing the steps, 4 runs (12 to 36 atoms): 646 to 5,162 s each on 16 vCPUs (AMD EPYC, Intel Xeon).", "single points in VASP, in rev-vdW-DF2, optB88-vdW, BEEF-vdW, 2 runs (70 to 152 atoms): 1,952 to 7,482 s each on 32 vCPUs (AMD EPYC).", "single points in VASP, in r²SCAN+rVV10, 4 runs (12 to 152 atoms): 1,764 to 12,751 s each on 32 vCPUs (AMD EPYC, Intel Xeon).", "single points in VASP, in rev-vdW-DF2, with spin, 2 runs (70 to 152 atoms): 1,141 to 3,233 s each on 32 vCPUs (AMD EPYC, Intel Xeon).", "single points in VASP, in rev-vdW-DF2, optB88-vdW, BEEF-vdW, 2 runs (12 to 36 atoms): 1,176 to 7,157 s each on 16 vCPUs (Intel Xeon).", "search over packings with the learned potential PET-MAD-S and D3, 6 runs (56 to 152 atoms): 608 to 2,448 s each on 32 vCPUs (AMD EPYC, Intel Xeon)."]}